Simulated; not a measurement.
{"formula": "Ra3V2S8", "space_group": "R-3m", "property": "Bader charges", "method": {"name": "r²SCAN+rVV10, with Bader's analysis of the density", "program": "our DFT code", "known_error": "In our tests on over 100 crystals, our DFT code's and VASP's mean charges of an element differed by 0.01 e in the median, and by about 0.3 e at most, in perchlorates, where our DFT code's match a calculation with all the electrons."}, "notes": ["A Bader charge is not an oxidation state: in a salt it's usually smaller, and in an alloy it also counts how the atoms share the space.", "Our own script averages the atoms' charges, and gives any maximum of the density on a bond between two like atoms of a non-metal or metalloid to those atoms.", "The values leave out spin–orbit coupling.", "The remaining notes are on the crystal's structure and ground state.", "Nearly all the compounds of Ra from which the hull is built are copies of like elements' compounds, so a missing competing phase is likelier than usual.", "The gap in r²SCAN+rVV10 is typically 20 to 30% too narrow, by our tests."], "values": {"mean_charges_e": {"Ra": 1.58, "V": 1.62, "S": -1.0}, "mean_basin_volumes_Å3": {"Ra": 30.2, "V": 9.5, "S": 30.3}}, "structure": {"cell": {"a": 6.753, "c": 26.734}, "sites": [["Ra", "3a", 0, 0, 0], ["Ra", "6c", 0, 0, 0.2101], ["V", "6c", 0, 0, 0.4083], ["S", "6c", 0, 0, 0.3286], ["S", "18h", 0.163, 0.837, 0.1039]], "relaxed_in": "r²SCAN+rVV10", "starting_structure": "a guess, made by putting other elements into another crystal's structure, with its cell estimated from like compounds, by learned potentials and a fit to DFT's volumes"}, "ground_state": {"method": "r²SCAN+rVV10", "program": "our DFT code", "energy_above_hull_meV_per_atom": 0, "magnetic_order": "none"}, "run_times": {"this_property": ["Our DFT code, r²SCAN+rVV10 single point with Bader charges (13 atoms, 196 k-points): 20 s on 16 vCPUs (Intel Xeon)."]}}